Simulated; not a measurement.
{"formula": "Zr4Cu2O", "space_group": "Fd-3m", "property": "orbital make-up of the electronic states", "method": {"name": "r²SCAN, with Löwdin's projections of the states", "program": "our DFT code", "known_error": "In our tests on 61 crystals, our DFT code and VASP agreed within 0.05 eV on a centre and 1 point on a share nine times in ten, but another choice of orbitals often changes a share by 10 to 60% of itself, and typically moves a centre by 0.1 eV, or by 0.3 for an early metal's d and 0.7 for a metal's p."}, "notes": ["Our DFT code projects the states on free atoms' orbitals, made orthogonal by Löwdin's method, and our own script averages over energy, so counts and shares are approximate.", "A shell's centre is the mean energy of the middle 80% of its filled states, over all its element's atoms, and its marks are the means around their 10% and 90% points. Its count includes its share of the bonds, so a formally empty shell has one too.", "What a shell has below the lowest energy that is counted, as in the 2s bands of N, O and F, is left out, so its count can be short.", "Energies are from the Fermi level, and states are counted down to −12 eV. A shell may have gaps between its marks, so its centre is a mean and needn't be a level. Weight in a distant band can pull a mark far out, and the centre too.", "Densities of states are of both spins, and are converged to about 5%, except beside narrow peaks and in dips. Those at the Fermi level are averaged over about 0.1 eV, so beside a steep edge they take in its tail.", "The rest of the states lies in shells that aren't named, such as most elements' outer s, or in no orbital, as between the atoms. Most metals' empty p shells aren't projected on, so their neighbours' counts and shares take in part of that weight."], "caution": "The crystal's structure or ground state is in some doubt; see the notes after the results.", "values": {"filled_shells": {"Zr 4d": {"electrons_per_atom": 3.1, "centre_eV": -1.83, "lower_mark_eV": -5.3, "upper_mark_eV": -0.3}, "Cu 3d": {"electrons_per_atom": 9.6, "centre_eV": -3.37, "lower_mark_eV": -4.0, "upper_mark_eV": -2.6}, "O 2p": {"electrons_per_atom": 4.8, "centre_eV": -7.13, "lower_mark_eV": -7.8, "upper_mark_eV": -6.1}}, "states_at_the_fermi_level_per_eV_per_atom": 0.57, "mean_states_per_eV_per_atom_in_ranges_from_the_fermi_level": {"−1.5 to 0 eV": 0.8, "−0.3 to 0 eV": 0.77, "0 to 0.3 eV": 0.58, "0 to 1.5 eV": 0.55}, "shares_at_the_fermi_level_percent": {"Zr 4d": 82, "Cu 3d": 7, "O 2p": 1, "the rest": 10}, "states_at_the_fermi_level_per_eV_per_atom_of_its_element": {"Zr 4d": 0.82, "Cu 3d": 0.14, "O 2p": 0.042}}, "structure": {"origin_choice": 2, "cell": {"a": 12.271}, "sites": [["Zr", "16c", 0, 0, 0], ["Zr", "48f", 0.4424, 0.125, 0.125], ["Cu", "32e", 0.2083, 0.2083, 0.2083], ["O", "16d", 0.5, 0.5, 0.5]], "relaxed_in": "r²SCAN", "starting_structure": "a guess, made by putting other elements into another crystal's structure, and relaxing or resizing it with learned potentials"}, "ground_state": {"method": "r²SCAN", "program": "our DFT code", "energy_above_hull_meV_per_atom": 0, "magnetic_order": "ferromagnetic", "kind_of_order_is_decided_in_this_method": false}, "notes_on_the_results": {"notes": ["Within 1.5 eV of the Fermi level the density of states, per eV and atom and averaged over about 0.1 eV, is highest (1.07) at −0.35 eV. It stays above half of that from −1.78 to +0.03 eV, which reaches beyond those 1.5 eV. Within 1.5 eV of the Fermi level it is lowest (0.37) at +0.75 eV.", "The remaining notes are on the crystal's structure and ground state.", "The magnetic order is undecided, since a rougher run with opposed spins, which are slight within the atomic spheres, ended near or below parallel spins and wasn't followed up. DFT often gives a metal weak moments that the real one lacks, so this one's may not be real."]}, "run_times": {"this_property": ["Our DFT code, r²SCAN single point with density of states (28 atoms, 5×5×5 k-mesh, 10×10×10 k-mesh for the density of states, spin-polarised): 97 s on 16 vCPUs (AMD EPYC)."]}}